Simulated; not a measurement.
{"subject": "The ideal tensile strength of the Σ5 (210)[001] symmetric tilt boundary of Cu (fcc), with Mg in place of Cu", "series": ["Tensile strength of the Σ5 (210)[001] symmetric tilt boundary of Cu (fcc) with guests, at 7.0 atoms per nm²", "Tensile strength of grain boundaries of Cu (fcc) with Mg"], "method": "Plane-wave PAW DFT in VASP 6.6.1 (our patched build, which its runs name), at 0 K, without vibrations or spin–orbit coupling. A periodic bicrystal is stretched along its boundaries' normal, with its width held at the bulk's and no shear strain, and its atoms are relaxed at each step. The strength is the highest normal stress on that path. r²SCAN, PBEsol and RPBE each have a path of their own, on their own lattice and with their own random shaking. The cell is too small for a crack or a dislocation to start locally, so this is an ideal strength, far above a real one. The cell has 30 sites, is 3.6 Å across at its narrowest, and has two equivalent boundaries about 12 Å apart. Their starting form was proposed by a search on potentials, relaxed by DFT in our DFT code, and scaled to VASP's lattice. Strains count from that clean cell's height. Each boundary has one Mg atom for every 0.14 nm², started at the site that was lowest for it in a wider cell, though another may be lower at this coverage. Whether so much would gather there isn't tested. A large guest's path starts compressed, and that of a small one on a site may start stretched. The clean boundary is pulled in the same cell, which may be wider than its smallest repeat, and so weaker. The steps are of 3% strain, until the stress has fallen by a fifth, or for three steps after its highest. A bicrystal goes on past such a fall while it has slid more than it has opened, and for up to six steps after its highest while its stress is rising again. Two more, of 1.5% and 0.75%, then start from the highest point so far, and from any earlier peak that it fell a fifth from. Each step's start is shaken by 0.02 Å, and relaxed without symmetry, by an optimiser of ours, to 0.008 eV/Å, or until its stress is 30% under the highest. So a stress that is marked as not fully relaxed shows only where we stopped, and might have fallen to nothing. No test for saddles follows, and the highest point usually lies slightly past an instability. The datasets are Cu and Mg, the cutoff is 450 eV, and the Gaussian smearing is 0.15 eV. The bicrystal's mesh is 9×7×1. Stresses are corrected for the basis's own (Pulay) stress, which was found from the bulk's energies, and is +0.9 GPa in r²SCAN. The k-points that are listed for the lattice's runs are counted before the crystal's symmetry reduced them. The paths have no spin.", "known_errors": "In our tests, other shaking and a finer k-mesh changed 15 strengths of six boundaries by a median 2%, but one by over 10% (Cu with Bi), and moved Cu's stresses before the peak by up to 9% of its strength, and Al's by about 5%. Merely rerunning an Ir boundary that rearranges changed its strength by up to 12%. Doubling the cell's narrow side lowered the strength of Mo's Σ5 (310) by 11%, and made the Σ3 (111) of Mo and W give way sooner too, but didn't change that of NiAl's Σ5 (310). A second code, our DFT code, with the unstretched cell's height and shear relaxed, gave seven r²SCAN strengths from 5% lower to 0.5% higher. ", "lab_check": "This sort passed its lab check, of the sign of a guest's effect in metals, but with no margin. By the median of two or three boundaries, r²SCAN had the right sign for 36 of 37 pairs of guest and metal that mechanical tests find embrittled, and for 4 of 6 that they find strengthened. Three of those six changes are within 2% of zero, and it wrongly has Th weaken Ir by about 30%. Two more pairs had too few values. Most of the measurements are loose, and the strengths' sizes are unchecked.", "the_clean_boundary": {"strain_percent_and_stress_GPa": {"r²SCAN": [[0.0, 0.1], [3.0, 5.1], [6.0, 9.4], [9.0, 12.8], [12.0, 15.6], [15.0, 17.8], [16.5, 18.8], [17.25, 19.2], [18.0, 10.7, "not fully relaxed"]], "PBEsol": [[0.0, 0.2], [3.0, 5.4], [6.0, 9.8], [9.0, 13.3], [12.0, 16.2], [15.0, 18.5], [18.0, 20.2], [21.0, 21.4], [21.75, 14.6, "not fully relaxed"], [22.5, 15.1, "not fully relaxed"], [24.0, 14.5, "not fully relaxed"]], "RPBE": [[0.0, -0.2], [3.0, 3.8], [6.0, 7.1], [9.0, 9.7], [12.0, 11.7], [15.0, 13.4], [18.0, 14.8], [18.75, 9.6, "not fully relaxed"], [19.5, 9.9, "not fully relaxed"], [21.0, 9.8, "not fully relaxed"]]}, "strength_GPa": {"r²SCAN": 19.2, "PBEsol": 21.4, "RPBE": 14.8}, "r²SCAN_at_the_highest_stress": {"mean_sideways_stress_GPa": 13.2, "shear_stress_on_the_plane_GPa": 0.0}, "r²SCAN_structures": {"most_stretched_bond": {"atoms": "Cu–Cu", "length_A": {"at_0_percent": 2.66, "at_the_highest_stress": 3.28}, "its_nearer_atom_from_a_boundary_A": 0.0}, "roomiest_hole": {"at_0_percent": {"radius_to_the_nearest_nucleus_A": 2.0, "that_atom's_first_distance_from_a_boundary_A": 2}, "at_the_highest_stress": {"radius_to_the_nearest_nucleus_A": 2.3, "that_atom's_first_distance_from_a_boundary_A": 0}, "at_18_percent_not_fully_relaxed": {"radius_to_the_nearest_nucleus_A": 2.9, "that_atom's_first_distance_from_a_boundary_A": 2}}, "largest_sideways_slip_between_neighbours_A": {"at_the_highest_stress": 0.1, "at_18_percent_not_fully_relaxed": 0.7}}}, "the_boundary_with_Mg": {"strain_percent_and_stress_GPa": {"r²SCAN": [[0.0, -6.3], [3.0, -0.7], [6.0, 4.1], [9.0, 8.2], [12.0, 11.3], [15.0, 12.7], [18.0, 13.1], [18.75, 13.1], [19.5, 13.1], [21.0, 8.8, "not fully relaxed"]], "PBEsol": [[0.0, -6.6], [3.0, -0.8], [6.0, 4.1], [9.0, 8.3], [12.0, 11.4], [15.0, 12.9], [18.0, 13.4], [18.75, 13.4], [19.5, 13.3], [21.0, 13.2], [24.0, 8.5, "not fully relaxed"]], "RPBE": [[0.0, -4.9], [3.0, -0.4], [6.0, 3.3], [9.0, 6.5], [12.0, 9.0], [15.0, 10.4], [18.0, 10.8], [18.75, 10.8], [19.5, 10.7], [21.0, 6.7, "not fully relaxed"]]}, "strength_GPa": {"r²SCAN": 13.1, "PBEsol": 13.4, "RPBE": 10.8}, "r²SCAN_at_the_highest_stress": {"mean_sideways_stress_GPa": 7.9, "shear_stress_on_the_plane_GPa": 0.0}, "r²SCAN_structures": {"most_stretched_bond": {"atoms": "Cu–Cu", "length_A": {"at_0_percent": 2.38, "at_the_highest_stress": 3.64}, "its_nearer_atom_from_a_boundary_A": 1.2}, "roomiest_hole": {"at_0_percent": {"radius_to_the_nearest_nucleus_A": 2.1, "that_atom's_first_distance_from_a_boundary_A": 2}, "at_the_highest_stress": {"radius_to_the_nearest_nucleus_A": 2.4, "that_atom's_first_distance_from_a_boundary_A": 0}, "at_21_percent_not_fully_relaxed": {"radius_to_the_nearest_nucleus_A": 2.8, "that_atom's_first_distance_from_a_boundary_A": 1}}, "largest_sideways_slip_between_neighbours_A": {"at_the_highest_stress": 0.1, "at_21_percent_not_fully_relaxed": 1.6}}}, "result": {"strength_GPa": {"r²SCAN": 13.1, "PBEsol": 13.4, "RPBE": 10.8}, "change_from_the_clean_boundary_percent": {"r²SCAN": -31.5, "PBEsol": -37.3, "RPBE": -26.8}, "agreement": "The methods span 19% of the highest strength. In r²SCAN, PBEsol and RPBE it's weaker than the clean boundary."}, "structure": {"about": "The bicrystal at its highest stress, relaxed in r²SCAN, in Cartesian Å. Its boundaries began near 0.5 and 0.0 of its height.", "cell": [[3.583, 0.0, 0.0], [-1.791, 4.006, 0.0], [0.0, 0.0, 29.187]], "atoms": ["Cu 0.90 2.29 1.79", "Cu 2.69 0.68 2.56", "Cu -0.89 3.11 3.41", "Cu 0.90 1.52 4.28", "Cu 0.90 3.95 5.14", "Cu -0.89 2.37 5.99", "Cu 0.90 0.79 6.85", "Cu 0.90 3.21 7.71", "Cu 2.69 1.63 8.57", "Cu 0.90 0.06 9.42", "Cu 0.90 2.48 10.28", "Cu 2.69 0.89 11.15", "Cu -0.89 3.33 12.01", "Cu 0.90 1.72 12.77", "Cu 0.89 1.71 16.41", "Cu -0.90 3.32 17.18", "Cu 2.69 0.89 18.04", "Cu 0.90 2.48 18.90", "Cu 0.90 0.05 19.76", "Cu 2.69 1.63 20.61", "Cu 0.90 3.21 21.47", "Cu 0.90 0.79 22.33", "Cu -0.90 2.37 23.19", "Cu 0.90 3.95 24.04", "Cu 0.90 1.52 24.91", "Cu -0.89 3.11 25.77", "Cu 2.69 0.68 26.63", "Cu 0.90 2.28 27.40", "Mg 2.69 0.17 14.59", "Mg -0.89 3.84 -0.01"]}, "run_times": ["r²SCAN stresses of the perfect crystal, for its lattice, in VASP (1 atoms): 138 s on 16 vCPUs (AMD EPYC).", "PBEsol stresses of the perfect crystal, for its lattice, in VASP (1 atoms): 50 s on 16 vCPUs (AMD EPYC).", "RPBE stresses of the perfect crystal, for its lattice, in VASP (1 atoms): 86 s on 16 vCPUs (AMD EPYC).", "r²SCAN relaxation in VASP, 19 runs (30 atoms): 640 to 6,098 s each on 32 vCPUs (AMD EPYC, Intel Xeon).", "PBEsol relaxation in VASP, 22 runs (30 atoms): 342 to 2,139 s each on 32 vCPUs (AMD EPYC, Intel Xeon).", "RPBE relaxation in VASP, 20 runs (30 atoms): 445 to 2,627 s each on 32 vCPUs (AMD EPYC, Intel Xeon)."]}